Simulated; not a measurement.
{"property": "nucleation of a metal on a surface: a small cluster, flat against heaped", "metal": "Al", "atoms": 6, "substrate": "α-cristobalite SiO₂(101) with 4.9 F per nm²", "series": ["Al clusters on α-cristobalite SiO₂(101) with 4.9 F per nm², by the number of atoms", "Clusters of 6 atoms on α-cristobalite SiO₂(101) with 4.9 F per nm², by the metal", "Clusters of 6 Al atoms, by the substrate"], "slab": "The slab was cut from the bulk crystal, with two sheets of tetrahedra. Its lowest layers are held at the bulk's places, and their cut bonds are capped with H. Its top was annealed with the learned potential PET-MAD-S 1.6, and r²SCAN+rVV10 then chose among several forms. Its cell has 104 atoms.", "method": "Plane-wave PAW DFT, with a dipole correction, a 2×2 k-mesh and 0.03 eV of Gaussian smearing, from which the energies are extrapolated to none. r²SCAN+rVV10 (cutoff 570 eV) chose the structures. PBEsol (510 eV) and rev-vdW-DF2 (510 eV) relaxed those again wherever they give a value, with no wider search. All are on r²SCAN+rVV10's lattice. HSE06+D3(BJ) (510 eV) gives single points on r²SCAN+rVV10's structures. In the DFT code each final energy had a search for lower electronic states with collinear spins, which doesn't try every magnetic order. There is no spin–orbit, zero-point or thermal term, and no vibrations were calculated. The free atom is in each method's lowest state, which needn't be the real atom's.", "search": "The learned potentials PET-MAD-S v1.6.0 and PET-OMat-S v1.0.0 (with D3) and a third one relaxed 490 random, grown and altered starts, and any that split or came within 4.3 Å of its periodic image was dropped. r²SCAN+rVV10 at 450 eV on a 1×1 k-mesh shifted off Γ began to relax 24 of their low structures, and went on with 10, of which 5 had the full settings. A potential also chose some of the relaxations' steps, but every structure here ends on DFT's own forces (at most 0.06 eV/Å, or 0.08 in the other relaxed methods).", "definitions": "A cluster is heaped if an atom sits on top of others, or stands over 1.2 Å above one and clearly further from the slab, so an upright one counts. Any other is called flat, and can be tilted, puckered or even three-dimensional. Either may be a saddle. One under which a bond of the slab has parted counts apart, as reacted. Reactions, alloying and defects weren't searched for. But for their difference, the energies are of the lower of flat and heaped, and a positive binding is a gain.", "known_errors": "This method missed our own marks against measurements. In r²SCAN+rVV10, dimers' binding on metals had a median error of 47% (0.09 eV; always guessing the measured median gives 34%), too strong in 6 of 14, with the right sign in 10 of 11 changes over 0.1 eV. Lone atoms' binding, nearly all on metals, had a median error of 26% (0.53 eV; always guessing the measured median gives 15%), too strong in 21 of 26, with the right sign in 48 of 62 changes over 0.1 eV. Whether the flat cluster of six is the lower gave the observed wetting in 50 of 59 pairs, and wrongly said 'wets' in 9 and 'does not wet' in 0, while guessing that metals alone are wetted gets 50. No nitride, silica or passivated face was among these. A search of twice the effort from another seed, on 25 random pairs of this sort, ended over 0.1 eV lower for 8 of 129 structures and as much higher for 1 (by at most 1.2 eV, or 11% of that one's binding against free atoms). It found 6 forms that the first hadn't, and missed 3. With a denser mesh (and a metal one layer thicker) or a wider sheet, the binding per atom of 12 clusters of four against free atoms moved by at most 0.09 eV (2%). Heaped less flat moved by at most 0.11 eV (10% of its mean size), but for one case whose new search missed the lowest heap, by 2.0 eV.", "doubts": ["Some of these results are doubtful; see the notes after them."], "note": "Its flat form's atoms differ in height by 1.0 Å, so that form isn't a level layer.", "energies_eV": {"heaped less flat, for the whole cluster (positive if flat is lower)": {"r²SCAN+rVV10": -0.97, "PBEsol": -1.01, "rev-vdW-DF2": -0.77, "HSE06+D3(BJ)": -0.8}, "binding per atom, against lone adatoms": {"r²SCAN+rVV10": 1.91, "PBEsol": 2.07, "rev-vdW-DF2": 1.72, "HSE06+D3(BJ)": 1.7}, "binding of the last atom, against a lone adatom": {"r²SCAN+rVV10": 2.98, "PBEsol": 3.31, "rev-vdW-DF2": 2.71}, "energy per atom over the bulk metal": {"r²SCAN+rVV10": 1.59, "PBEsol": 1.58, "rev-vdW-DF2": 1.38}, "binding per atom, against free atoms": {"r²SCAN+rVV10": 2.15, "PBEsol": 2.23, "rev-vdW-DF2": 1.97, "HSE06+D3(BJ)": 2.06}, "binding against two clusters, of 4 and 2 atoms": {"r²SCAN+rVV10": 4.08, "PBEsol": 4.43, "rev-vdW-DF2": 3.7, "HSE06+D3(BJ)": 3.67}, "binding against two clusters, of 3 and 3 atoms": {"r²SCAN+rVV10": 3.82, "PBEsol": 4.15, "rev-vdW-DF2": 3.51}}, "agreement_on_the_sign": {"heaped less flat, for the whole cluster (positive if flat is lower)": "all 4 methods agree", "binding per atom, against lone adatoms": "all 4 methods agree"}, "reacted_over_the_lowest_intact_in_r²SCAN+rVV10_eV": -1.19, "structures_in_r²SCAN+rVV10": {"surface_cell_ang": [[12.86, 0.0], [-2.05, 12.69]], "flat": {"shape": "three-dimensional", "raised_atoms": 0, "distances_between_neighbours_ang": [2.48, 2.49, 2.53, 2.54, 2.58, 2.59, 2.7, 2.88, 2.89], "each_atom's_nearest_in_the_slab_ang": ["F 3.25", "F 4.01", "O 3.48", "O 3.74", "F 3.78", "F 3.02"], "heights_over_the_clean_slab's_highest_atom_but_H_ang": [2.53, 2.47, 1.88, 2.1, 2.65, 2.83], "largest_move_of_a_slab_atom_but_H_ang": 0.16, "atoms'_Hirshfeld_moments_muB": [0.1, -0.1, 0.2, -0.2, 0.2, -0.3], "moment_of_the_cell_muB": 0.0, "highest_filled_and_lowest_empty_level_on_the_mesh_from_the_vacuum_eV": [-4.71, -3.82], "binding_within_the_cluster_lifted_off_and_frozen_eV": 11.45, "binding_of_that_frozen_cluster_to_the_slab_eV": 0.47, "distance_to_its_periodic_image_ang": 6.5, "atoms_from_its_middle_ang": ["Al 0.74 1.13 0.12", "Al -0.72 -1.13 0.06", "Al 1.65 -1.53 -0.53", "Al -1.68 1.56 -0.31", "Al 3.19 0.33 0.24", "Al -3.17 -0.36 0.42"], "nearest_slab_atoms_ang": ["F -3.94 -1.04 -2.42", "F 1.66 1.69 -2.94", "O 1.30 -2.65 -3.80"]}, "heaped": {"shape": "three-dimensional", "raised_atoms": 2, "distances_between_neighbours_ang": [2.55, 2.55, 2.59, 2.6, 2.61, 2.61, 2.76, 2.81, 2.82, 2.83, 2.89, 2.91], "each_atom's_nearest_in_the_slab_ang": ["F 3.53", "F 5.17", "F 3.58", "F 3.47", "F 5.33", "F 3.74"], "heights_over_the_clean_slab's_highest_atom_but_H_ang": [2.91, 4.03, 1.5, 1.98, 4.5, 3.06], "largest_move_of_a_slab_atom_but_H_ang": 0.1, "bader_charge_e": 0.11, "atoms'_Hirshfeld_moments_muB": [0.1, 0.1, -0.2, 0.1, -0.2, 0.1], "moment_of_the_cell_muB": 0.0, "highest_filled_and_lowest_empty_level_on_the_mesh_from_the_vacuum_eV": [-4.98, -4.09], "binding_within_the_cluster_lifted_off_and_frozen_eV": 12.51, "binding_of_that_frozen_cluster_to_the_slab_eV": 0.37, "distance_to_its_periodic_image_ang": 9.1, "atoms_from_its_middle_ang": ["Al 0.08 1.94 -0.08", "Al -1.57 0.35 1.03", "Al -1.16 -0.16 -1.50", "Al 1.60 -0.36 -1.01", "Al 1.14 0.16 1.50", "Al -0.09 -1.93 0.06"], "nearest_slab_atoms_ang": ["F 0.92 1.95 -3.51", "O -3.13 0.82 -4.40", "F -0.90 -3.93 -3.00", "F -4.63 -0.72 -2.99"]}, "reacted": {"shape": "three-dimensional", "distances_between_neighbours_ang": [2.51, 2.51, 2.56, 2.57, 2.59, 2.61, 2.62, 2.64, 2.74, 2.86, 2.95, 3.36], "each_atom's_nearest_in_the_slab_ang": ["F 1.65", "Si 2.44", "F 3.74", "O 3.58", "F 4.00", "F 3.73"], "heights_over_the_clean_slab's_highest_atom_but_H_ang": [2.0, 0.55, 2.13, 1.92, 3.18, 1.86], "slab_bonds_parted": {"F–Si": 1}, "largest_move_of_a_slab_atom_but_H_ang": 4.7, "atoms'_Hirshfeld_moments_muB": [0.0, 0.0, 0.1, -0.1, 0.0, 0.0], "moment_of_the_cell_muB": 0.0, "highest_filled_and_lowest_empty_level_on_the_mesh_from_the_vacuum_eV": [-4.97, -4.06], "distance_to_its_periodic_image_ang": 8.4, "atoms_from_its_middle_ang": ["Al -0.73 2.30 0.06", "Al 0.62 0.66 -1.39", "Al -0.39 -2.12 0.19", "Al -1.91 -0.03 -0.02", "Al 0.49 0.39 1.24", "Al 1.92 -1.20 -0.08"], "nearest_slab_atoms_ang": ["F -1.26 3.85 0.26", "Si 0.76 0.04 -3.75", "F 0.71 4.35 -1.95", "O -0.73 -0.39 -4.30"]}}, "states_in_HSE06+D3(BJ)": {"flat": {"moment_of_the_cell_muB": 0.0, "highest_filled_and_lowest_empty_level_on_the_mesh_from_the_vacuum_eV": [-4.88, -3.68]}, "heaped": {"moment_of_the_cell_muB": 0.0, "highest_filled_and_lowest_empty_level_on_the_mesh_from_the_vacuum_eV": [-5.11, -3.95]}, "clean slab": {"band_edges_from_the_vacuum_on_a_2x2_mesh_through_Gamma_eV": [-10.29, -2.06]}, "D3's_part_of_heaped_less_flat_which_can_jump_with_coordination_eV": 0.18}, "lone_adatom": {"binding_against_the_free_atom_eV": {"r²SCAN+rVV10": 0.24, "PBEsol": 0.16, "rev-vdW-DF2": 0.25, "HSE06+D3(BJ)": 0.36}, "in_r²SCAN+rVV10": {"each_atom's_nearest_in_the_slab_ang": ["O 3.28"], "heights_over_the_clean_slab's_highest_atom_but_H_ang": [1.33], "largest_move_of_a_slab_atom_but_H_ang": 0.07, "bader_charge_e": 0.09, "atoms'_Hirshfeld_moments_muB": [0.9], "moment_of_the_cell_muB": 1.0, "highest_filled_and_lowest_empty_level_on_the_mesh_from_the_vacuum_eV": [-3.56, -2.72]}}, "free_atom's_unpaired_electrons": {"r²SCAN+rVV10": 1.0, "PBEsol": 1.0, "rev-vdW-DF2": 1.0, "HSE06+D3(BJ)": 1.0}, "bulk_metal_cohesive_energy_eV": {"r²SCAN+rVV10": 3.74, "PBEsol": 3.81, "rev-vdW-DF2": 3.35}, "clean_slab_in_r²SCAN+rVV10": {"band_edges_from_the_vacuum_on_a_2x2_mesh_through_Gamma_eV": [-9.39, -2.32]}, "other_runs": "Those of the lone adatom, the clean slab and the other references are in this pair's record of two atoms, and each smaller cluster's in its own.", "notes_on_the_results": {"doubts": ["With 2, 3, 4, 5 and 6 Al a reacted structure lies lower in r²SCAN+rVV10, so the intact ones that the energies use are only metastable."]}, "run_times": ["relaxations with a learned potential, and not DFT, 5 runs (110 atoms): 1 to 39 s each on one shared H100.", "search for a cluster's structures on the learned potential PET-MAD-S v1.6.0 (110 atoms): 713 s on 8 vCPUs (AMD EPYC).", "search for a cluster's structures on the learned potential PET-OMat-S v1.0.0 (110 atoms): 701 s on 8 vCPUs (AMD EPYC).", "r²SCAN+rVV10 points of a first look at a cluster, in the DFT code, 13 runs (110 atoms): 108 to 1,071 s each on 8 vCPUs (AMD EPYC, Intel Xeon).", "r²SCAN+rVV10 points of a first look at a cluster (first steps chosen on PET-MAD-S v1.6.0, corrected to them), in the DFT code, 6 runs (110 atoms): 184 to 434 s each on 8 vCPUs (AMD EPYC, AMD EPYC 9755).", "r²SCAN+rVV10 points of a first look at a cluster (first steps chosen on PET-OMat-S v1.0.0, corrected to them), in the DFT code, 5 runs (110 atoms): 273 to 758 s each on 8 vCPUs (AMD EPYC, Intel Xeon).", "r²SCAN+rVV10 points that relax a cluster, in the DFT code, 9 runs (110 atoms): 95 to 518 s each on 8 vCPUs (AMD EPYC, AMD EPYC 9755, Intel Xeon).", "r²SCAN+rVV10 points that relax a cluster (first steps chosen on PET-MAD-S v1.6.0, corrected to them), in the DFT code (110 atoms): 949 s on 8 vCPUs (Intel Xeon).", "r²SCAN+rVV10 points that relax a cluster, with the search for lower states, in the DFT code, 4 runs (110 atoms): 474 to 4,517 s each on 16 vCPUs (AMD EPYC, Intel Xeon).", "r²SCAN+rVV10 points that relax a cluster, with the search for lower states (first steps chosen on PET-MAD-S v1.6.0, corrected to them), in the DFT code (110 atoms): 1,277 s on 16 vCPUs (Intel Xeon).", "PBEsol points that relax a cluster, with the search for lower states, in the DFT code, 2 runs (110 atoms): 273 to 750 s each on 16 vCPUs (Intel Xeon).", "rev-vdW-DF2 points that relax a cluster, with the search for lower states, in the DFT code, 2 runs (110 atoms): 176 to 733 s each on 16 vCPUs (AMD EPYC, Intel Xeon).", "HSE06+D3(BJ) single point of a cluster on its slab, with the search for lower states, in the DFT code, 2 runs (110 atoms): 1,729 to 2,922 s each on 32 vCPUs (AMD EPYC, AMD EPYC 9755).", "r²SCAN+rVV10 single points of a cluster lifted off its slab, with the search for lower states, in the DFT code, 2 runs (6 atoms): 316 to 506 s each on 8 vCPUs (Intel Xeon)."]}